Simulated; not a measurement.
{"film": "amorphous InGaZnO₄ of low density (5.53 g/cm³)", "defect": "one H in an oxygen vacancy", "series": "Single H atoms in oxygen vacancies in amorphous InGaZnO₄ of low density (5.53 g/cm³), from site to site", "method": "Plane-wave PAW DFT in our DFT code, at the one k-point (¼, ¼, ¼) and at the film's own fixed lattice. r²SCAN found the structures, with the middle of a smooth cutoff at 330 eV in the searches and then at 540 eV. HSE06, DD-PBE0 and HISS are single points at those structures, at 510 eV. DD-PBE0 has 1/ε∞ = 0.292 of exact exchange, by the film's calculated ε∞, and HISS is a double range-separated hybrid. An even number of electrons was relaxed without spin, and then tested for a lower magnetic state in r²SCAN, but in the hybrids only at saddles with a narrow gap. \"HSE06, relaxed\" is no single point, but has each structure converged again in HSE06. At each charge DFT relaxed starting structures about the site, and for a full shell that stayed there a learned potential proposed more. The lowest form at the site was taken, which needn't be the lowest in the cell. Where hops were searched, it then settled, step by step, into any lower minimum that it reaches with its electrons kept, either over less than 0.2 eV or, if that minimum is no hop away, by a way no higher than its lowest hop. Values are for the settled form unless they say otherwise. Only forms with the H on metal were searched, and a hydroxyl beside trapped electrons may lie lower. Further electrons count as the defect's if a metal within 4.2 Å of the H has a good share of them, so their trap may be a new bond beside it. Some starts at −1 moved metals or an O by 1 to 3 Å to make room for one, and how fast such a form arises is unknown. The learned potential followed up only the first round of those starts, and only where that gave a new or lower form. A hop moves an O or H by over 1.5 Å to another site, or changes what an H is bonded to. It keeps any trapped electrons at every minimum and saddle on its way, and in r²SCAN has a barrier back of at least 0.15 eV. Its barrier is r²SCAN's highest saddle over the start, with no zero-point energy or correction for images. Where it has several, those within 0.1 eV of that one were tested too, and some lower ones, as where its prefactor is large. Its rate adds the waiting time over any of them that lengthens the wait by a quarter or more in some method. An untested one may still be the slowest. A rate is along that one way, and counts no time in any minimum but the start. A hop's end may fall further. A single hop may be undone, so these aren't the activation energies of diffusion. Climbing-image nudged elastic bands (NEBs) ran towards the likeliest neighbouring minima. A saddle was sought at each hump, and any that converged was relaxed down both sides, until saddles, or NEBs with no hump, joined the two ends, or a few rounds had run. The lowest hops found are given, with each sort of end in turn. Rates are from harmonic transition-state theory with quantum modes and no thermal expansion, times Skodje and Truhlar's tunnelling factor for a parabolic barrier. A prefactor is one saddle's rate divided by exp(−barrier/kT), so it includes the zero-point energy, which the barrier leaves out. Every method's rate has r²SCAN's prefactor, in which any other mode within 15 cm⁻¹ of zero counts as 15. The modes are the whole cell's, at the lower cutoff. Structures and charges are r²SCAN's. In, Ga and Zn count as bonded to O within 2.65, 2.35 and 2.5 Å, and to H within 2.45, 2.2 and 2.25. A bond to O is broken or made if it passes that by 0.15 Å on both sides. Coordinates are in Å from the O, the vacant site, the H or the middle of two H.", "film's_making": "The film is modelled by 8 cubic, periodic and stoichiometric cells of 168 atoms, with no surface and no hydrogen of their own. A learned potential cooled each from a melt, at 10 K/ps from 1,900 to 700 K, in a swollen box that it then released, which left it less dense, with wider voids. r²SCAN relaxed the cells to zero pressure, though a cube keeps a shear stress of about 1 GPa, and aged them: it put a vacancy (neutral, and +2) or a proton at each O, or a hydride beside each metal atom, relaxed, undid that and relaxed again, and kept any form that was over 0.04 eV lower with no O–O or metal–metal bond. A wider search can still find lower ones. A sputtered or ALD film isn't made so, and its structure may differ.", "known_errors": "At 34 sites r²SCAN's search was repeated with twice the effort and another seed. Of their 50 lowest barriers, 37 stayed within 0.05 eV. The rest moved by a median of 24%, and three several-fold, mostly as the defect began in another form. At the full cutoff and with opposite finite differences, 12 hops' r²SCAN prefactors moved by 0.08 of a decade (root mean square; 20%), but the harmonic approximation itself wasn't tested. Converged again in cells eight times as large, in r²SCAN at the lower cutoff, 61 barriers moved by 0.10 eV (root mean square; 12% of their mean), and most where the defect rearranges the film widely. Nine more had saddles whose filled level lay over r²SCAN's conduction edge or within 0.3 eV of it, and at least four of those ionised. Even with their electrons kept at the defect, the nine fell by 25% on average (17% in HSE06 at those structures), and two by over 75%. At the same structures, 31 r²SCAN barriers differed in VASP by 0.05 eV (root mean square; 6%). Against the RPA at the same structures, 36 barriers of defects with H were on average 12% lower in r²SCAN, and 7 to 8% in HSE06 and DD-PBE0, while HISS's scattered by 12%. For 24 of bare vacancies, the root mean square difference was 5% in HSE06 and DD-PBE0, 10% in r²SCAN and 14% in HISS.", "lab_check": "We found no measured barrier or rate that is known to be this defect's, so these values are unchecked. Models of films' anneals and transistors' drift that were built on like calculations have missed their tests against measurements.", "cell": {"atoms": "In24 Ga24 Zn24 O96", "side_Å": 13.19, "film's_density_g/cm³": 5.53}, "site": "cell 8, site 85 (In2Zn), an O that was chosen at random, apart from its cell's others", "charges": [{"charge": "+1", "start": {"vacant_O_site_in_the_perfect_film": {"its_metals_(and_how_many_O_each_has)": "Zn at 1.96 Å (4 O), In at 2.05 Å (6 O), In at 2.07 Å (6 O)", "Bader_charge_e": -1.26, "electron's_potential_energy_over_the_mean_at_O_eV": 0.57}, "hydrogen_is": "H on metal", "hydrogen": [{"nearest_O_Å": 2.852, "its_metals": "In at 1.91 Å (5 O), In at 1.96 Å (5 O)", "Bader_charge_e": -0.44}]}, "search": "36 relaxations at neighbouring places, 31 NEBs and 39 saddles", "hops": [{"hop": "from H on metal to a hydroxyl", "saddles_on_the_way": 2, "H_moves_Å": [1.84], "film's_change": {"furthest_move": "O by 1.08 Å", "move_over_0.5_Å": "8 O, 6 Zn and 1 In", "bonds_broken": "3 In–O, 1 Ga–O and 4 Zn–O", "bonds_made": "1 In–O and 3 Zn–O"}, "saddle": {"its_unstable_mode_moves_most": "H", "hydrogen": [{"nearest_O_Å": 1.477, "its_metals": "In at 1.91 Å (3 O), In at 2.43 Å (5 O)", "Bader_charge_e": 0.02}], "atoms_within_3.5_Å_of_the_moving_H_xyz": "H 0.00 0.00 0.00; O -0.93 -1.04 0.47; In 0.84 1.31 -1.11; In 0.35 -2.33 -0.60; O -2.03 1.27 -1.40; In -2.56 -0.87 -1.07; Ga -2.06 -0.56 2.00; O -0.89 -1.68 -2.25; O -1.28 2.52 1.08; O -0.74 0.32 2.94; Ga -2.74 1.84 0.23; O -3.29 0.17 0.81; Zn 2.70 -1.41 1.57; O 2.20 -2.65 0.34; O 1.57 0.64 -3.05", "imaginary_wavenumber_cm⁻¹": 1005}, "end": {"hydrogen_is": "a hydroxyl", "hydrogen": [{"nearest_O_Å": 0.977, "next_O_Å": 2.44, "between_those_O_Å": 2.76, "nearest_O's_metals": "Ga at 2.03 Å (4 O), In at 2.24 Å (5 O), In at 2.44 Å (5 O)", "Bader_charge_e": 0.56}], "trapped_electrons": {"of_the_highest_filled_level": "In with 3 O has 28% (and gains 0.90 e), In with 5 O has 9% (and gains 0.27 e)", "closest_of_those_metals": "In–In at 3.35 Å, against 3.73 in the perfect film"}}, "end_over_the_start_eV": {"r²SCAN": 0.25, "HSE06": 0.07, "DD-PBE0": 0.08, "HISS": 0.09, "HSE06, relaxed": 0.06}, "barrier_eV": {"r²SCAN": 1.13, "HSE06": 1.02, "DD-PBE0": 1.04, "HISS": 1.05, "HSE06, relaxed": 1.02}, "barrier's_range_across_methods": {"eV": 0.11, "percent_of_their_mean": 11}, "zero-point_change_eV": 0.0, "rates": {"100 °C": {"prefactor_THz": 71.0, "log10_of_the_rate_per_second": {"r²SCAN": -1.5, "HSE06": 0.1, "DD-PBE0": -0.2, "HISS": -0.3, "HSE06, relaxed": 0.1}, "range_in_decades": 1.5, "H's_rate_over_D's": 2.4}, "250 °C": {"prefactor_THz": 50.0, "log10_of_the_rate_per_second": {"r²SCAN": 2.8, "HSE06": 3.9, "DD-PBE0": 3.7, "HISS": 3.6, "HSE06, relaxed": 3.9}, "range_in_decades": 1.1, "H's_rate_over_D's": 1.8}, "400 °C": {"prefactor_THz": 44.0, "log10_of_the_rate_per_second": {"r²SCAN": 5.1, "HSE06": 6.0, "DD-PBE0": 5.9, "HISS": 5.8, "HSE06, relaxed": 6.0}, "range_in_decades": 0.9, "H's_rate_over_D's": 1.6}}}, {"hop": "from H on metal to a hydroxyl", "saddles_on_the_way": 1, "H_moves_Å": [2.54], "film's_change": {"furthest_move": "Zn by 0.83 Å", "move_over_0.5_Å": "2 Zn, 1 In and 1 O", "bonds_broken": "2 In–O and 1 Zn–O", "bonds_made": "2 Zn–O"}, "saddle": {"its_unstable_mode_moves_most": "H", "hydrogen": [{"nearest_O_Å": 1.557, "its_metals": "In at 1.81 Å (3 O)", "Bader_charge_e": 0.02}], "atoms_within_3.5_Å_of_the_moving_H_xyz": "H 0.00 0.00 0.00; O -1.01 1.01 0.63; In 1.03 0.01 -1.49; Ga -2.60 0.55 -0.17; O -1.99 -0.15 -1.76; O -0.62 -1.08 2.47; O 0.45 1.98 -2.01; In -0.41 2.85 -0.32; In -0.21 1.09 2.73; O 0.92 2.65 1.37; O 3.01 0.80 -0.93; O -1.33 -3.01 0.30; Ga -2.07 -1.95 1.71; O -3.25 -1.07 0.55; Zn 2.60 2.29 0.42", "imaginary_wavenumber_cm⁻¹": 952}, "end": {"hydrogen_is": "a hydroxyl", "hydrogen": [{"nearest_O_Å": 0.976, "next_O_Å": 2.33, "between_those_O_Å": 2.73, "nearest_O's_metals": "Ga at 1.89 Å (4 O), In at 2.22 Å (5 O), In at 2.46 Å (6 O)", "Bader_charge_e": 0.55}], "trapped_electrons": {"of_the_highest_filled_level": "In with 3 O has 25% (and gains 0.92 e), In with 5 O has 9% (and gains 0.26 e)", "closest_of_those_metals": "In–In at 3.21 Å, against 3.73 in the perfect film"}}, "end_over_the_start_eV": {"r²SCAN": 0.28, "HSE06": 0.17, "DD-PBE0": 0.21, "HISS": 0.3, "HSE06, relaxed": 0.17}, "barrier_eV": {"r²SCAN": 1.36, "HSE06": 1.33, "DD-PBE0": 1.37, "HISS": 1.46, "HSE06, relaxed": 1.32}, "barrier's_range_across_methods": {"eV": 0.15, "percent_of_their_mean": 11}, "zero-point_change_eV": -0.03, "rates": {"100 °C": {"prefactor_THz": 130.0, "log10_of_the_rate_per_second": {"r²SCAN": -4.2, "HSE06": -3.8, "DD-PBE0": -4.3, "HISS": -5.6, "HSE06, relaxed": -3.7}, "range_in_decades": 2.0, "H's_rate_over_D's": 2.0}, "250 °C": {"prefactor_THz": 93.0, "log10_of_the_rate_per_second": {"r²SCAN": 0.9, "HSE06": 1.2, "DD-PBE0": 0.8, "HISS": -0.1, "HSE06, relaxed": 1.3}, "range_in_decades": 1.4, "H's_rate_over_D's": 1.6}, "400 °C": {"prefactor_THz": 82.0, "log10_of_the_rate_per_second": {"r²SCAN": 3.8, "HSE06": 4.0, "DD-PBE0": 3.7, "HISS": 3.0, "HSE06, relaxed": 4.0}, "range_in_decades": 1.1, "H's_rate_over_D's": 1.5}}}, {"hop": "from H on metal to a hydroxyl", "saddles_on_the_way": 1, "H_moves_Å": [2.63], "film's_change": {"furthest_move": "In by 0.52 Å", "move_over_0.5_Å": "1 In and 1 O", "bonds_broken": "1 In–O"}, "saddle": {"its_unstable_mode_moves_most": "H", "hydrogen": [{"nearest_O_Å": 1.467, "its_metals": "In at 1.96 Å (4 O), In at 2.22 Å (5 O)", "Bader_charge_e": -0.09}], "atoms_within_3.5_Å_of_the_moving_H_xyz": "H 0.00 0.00 0.00; O -0.96 -0.72 -0.85; In 0.68 -1.36 1.23; In 0.47 2.15 0.24; Zn -0.16 0.46 -2.31; O 1.19 1.62 -1.66; O -1.33 -0.98 2.06; In -2.63 -0.15 0.38; O -1.89 1.94 -0.06; O 1.20 -2.54 -0.55; In -0.51 -2.50 -2.13", "imaginary_wavenumber_cm⁻¹": 1309}, "end": {"hydrogen_is": "a hydroxyl", "hydrogen": [{"nearest_O_Å": 0.967, "next_O_Å": 2.14, "between_those_O_Å": 2.88, "nearest_O's_metals": "Zn at 2.14 Å (4 O), In at 2.24 Å (6 O), In at 2.27 Å (6 O)", "Bader_charge_e": 0.52}], "trapped_electrons": {"of_the_highest_filled_level": "In with 4 O has 23% (and gains 0.77 e), In with 5 O has 15% (and gains 0.39 e)", "closest_of_those_metals": "In–In at 3.29 Å, against 3.73 in the perfect film"}}, "end_over_the_start_eV": {"r²SCAN": 0.38, "HSE06": 0.35, "DD-PBE0": 0.41, "HISS": 0.56, "HSE06, relaxed": 0.34}, "barrier_eV": {"r²SCAN": 1.47, "HSE06": 1.55, "DD-PBE0": 1.61, "HISS": 1.8, "HSE06, relaxed": 1.54}, "barrier's_range_across_methods": {"eV": 0.33, "percent_of_their_mean": 21}, "zero-point_change_eV": -0.06, "rates": {"100 °C": {"prefactor_THz": 520.0, "log10_of_the_rate_per_second": {"r²SCAN": -5.1, "HSE06": -6.2, "DD-PBE0": -7.1, "HISS": -9.6, "HSE06, relaxed": -6.1}, "range_in_decades": 4.5, "H's_rate_over_D's": 3.6}, "250 °C": {"prefactor_THz": 190.0, "log10_of_the_rate_per_second": {"r²SCAN": 0.1, "HSE06": -0.6, "DD-PBE0": -1.3, "HISS": -3.1, "HSE06, relaxed": -0.6}, "range_in_decades": 3.2, "H's_rate_over_D's": 2.0}, "400 °C": {"prefactor_THz": 130.0, "log10_of_the_rate_per_second": {"r²SCAN": 3.1, "HSE06": 2.6, "DD-PBE0": 2.0, "HISS": 0.7, "HSE06, relaxed": 2.6}, "range_in_decades": 2.5, "H's_rate_over_D's": 1.7}}}]}], "note_on_the_runs": "A run of rough relaxations has up to four, with the time of all and the steps of the longest.", "run_times": ["rough r²SCAN relaxations of a search, in our DFT code, 9 runs (168 atoms): 314 to 530 s each on 8 vCPUs (AMD EPYC).", "rough r²SCAN bands, with their saddles and descents, in our DFT code, 31 runs (168 atoms): 168 to 1,741 s each on 8 vCPUs (AMD EPYC, Intel Xeon).", "r²SCAN saddle search and single point, in our DFT code, 3 runs (168 atoms): 351 to 380 s each on 8 vCPUs (AMD EPYC).", "single points in HSE06, DD-PBE0, HISS, with the search for lower states, in our DFT code, 6 runs (168 atoms): 45 to 71 s each on one H200.", "HSE06 saddle search and single point, in our DFT code, 3 runs (168 atoms): 33 to 34 s each on one H200.", "r²SCAN relaxation and single point, in our DFT code, 3 runs (168 atoms): 260 to 357 s each on 8 vCPUs (AMD EPYC).", "HSE06 relaxation and single point, in our DFT code, 3 runs (168 atoms): 29 to 30 s each on one H200.", "the whole cell's rough r²SCAN force constants, by finite differences, in our DFT code, 4 runs (168 atoms): 174 to 205 s each on one H200."]}